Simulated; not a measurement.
{"formula": "Ba2Pd8P", "space_group": "Amm2", "property": "orbital make-up of the electronic states", "method": {"name": "r²SCAN, with Löwdin's projections of the states", "program": "our DFT code", "known_error": "In our tests on 61 crystals, our DFT code and VASP agreed within 0.05 eV on a centre and 1 point on a share nine times in ten, but another choice of orbitals often changes a share by 10 to 60% of itself, and typically moves a centre by 0.1 eV, or by 0.3 for an early metal's d and 0.7 for a metal's p."}, "notes": ["Our DFT code projects the states on free atoms' orbitals, made orthogonal by Löwdin's method, and our own script averages over energy, so counts and shares are approximate.", "A shell's centre is the mean energy of the middle 80% of its filled states, over all its element's atoms, and its marks are the means around their 10% and 90% points. Its count includes its share of the bonds, so a formally empty shell has one too.", "Energies are from the Fermi level, and states are counted down to −12 eV, or −17 for Ba 5p and P 3p. A shell may have gaps between its marks, so its centre is a mean and needn't be a level. Weight in a distant band can pull a mark far out, and the centre too.", "Densities of states are of both spins, and are converged to about 5%, except beside narrow peaks and in dips. Those at the Fermi level are averaged over about 0.1 eV, so beside a steep edge they take in its tail.", "The rest of the states lies in shells that aren't named, such as most elements' outer s, or in no orbital, as between the atoms. Most metals' empty p shells aren't projected on, so their neighbours' counts and shares take in part of that weight.", "The empty d shell of Ba is projected on for the shares, and not for the counts.", "The d shell of Ba is wide enough to take in part of the neighbours' states, so its weight at the Fermi level can be too high.", "These states are calculated without spin–orbit coupling, which would split Ba 5p."], "values": {"filled_shells": {"Ba 5p": {"electrons_per_atom": 6.0, "centre_eV": -12.9, "lower_mark_eV": -13.2, "upper_mark_eV": -11.4}, "Pd 4d": {"electrons_per_atom": 9.4, "centre_eV": -2.56, "lower_mark_eV": -4.2, "upper_mark_eV": -0.9}, "P 3p": {"electrons_per_atom": 3.6, "centre_eV": -4.4, "lower_mark_eV": -5.9, "upper_mark_eV": -0.8}}, "states_at_the_fermi_level_per_eV_per_atom": 0.44, "mean_states_per_eV_per_atom_in_ranges_from_the_fermi_level": {"−1.5 to 0 eV": 1.15, "−0.3 to 0 eV": 0.56, "0 to 0.3 eV": 0.35, "0 to 1.5 eV": 0.34}, "shares_at_the_fermi_level_percent": {"Pd 4d": 70, "P 3p": 8, "Ba 5d": 7, "the rest": 15}, "states_at_the_fermi_level_per_eV_per_atom_of_its_element": {"Ba 5d": 0.16, "Pd 4d": 0.42, "P 3p": 0.38}}, "structure": {"cell": {"a": 4.355, "b": 18.167, "c": 5.412}, "sites": [["Ba", "4d", 0, 0.1205, 0], ["Pd", "2a", 0, 0, 0.4948], ["Pd", "2b", 0.5, 0, 0.8711], ["Pd", "4d", 0, 0.2057, 0.4972], ["Pd", "4e", 0.5, 0.1116, 0.5015], ["Pd", "4e", 0.5, 0.2495, 0.2463], ["P", "2b", 0.5, 0, 0.308]], "relaxed_in": "r²SCAN", "starting_structure": "a guess, made by putting other elements into another crystal's structure, and relaxing or resizing it with learned potentials"}, "ground_state": {"method": "r²SCAN", "program": "our DFT code", "energy_above_hull_meV_per_atom": 0, "magnetic_order": "none"}, "notes_on_the_results": {"notes": ["Within 1.5 eV of the Fermi level the density of states, per eV and atom and averaged over about 0.1 eV, is highest (1.81) at −1.30 eV. Within 1.5 eV of the Fermi level it is lowest (0.24) at the upper end of that range."]}, "run_times": {"this_property": ["Our DFT code, r²SCAN single point with density of states, 2 runs (11 atoms, 392 k-points, 2,535-point k-mesh for the density of states): 97 to 99 s each on 16 vCPUs (AMD EPYC).", "Of these, the runs added for the analysis of the shells (methods run: r²SCAN) used 26 vCPU-minutes.", "Of these, the runs added for the analysis of the Fermi level (methods run: r²SCAN) used 26 vCPU-minutes.", "A calculation may also rest on runs that weren't added for it."]}}